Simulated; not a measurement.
{"material": "P2₁/m HfSe₃(101) on P6₃mc InN(10-10)", "family": "junctions of semiconductors and insulators", "design": {"substrate": "InN", "film": "HfSe3", "fit": 1}, "method": "One abrupt interface between two stoichiometric slabs in vacuum, at 0 K, with the film strained to the substrate. Indices are on the axes of each space group's standard setting. Each crystal was relaxed beforehand in r²SCAN+rVV10 in VASP. The learned potential PET-MAD ranked its faces and endings, and with D3 chose the arrangement, and but for magnetic metals and some other magnets set the film's thinning and inner displacements and each slab's far face, which DFT holds as they are. r²SCAN+rVV10 in our DFT code (PAW, 480 eV, dipole correction) relaxed up to 6 Å on each side of the interface, and the same atoms of each slab alone, for up to three pairs of endings. The values are those of the pair with the highest work of separation less the cost of its two cuts, which is the potential's less what the bare slabs gain in DFT. Band edges are those of the unstrained bulk crystals in HSE06, plus any spin–orbit shift from r²SCAN in VASP, lined up by the atoms' potentials in each slab's middle, and followed to the interface along any field there.", "check_against_measurements": {"summary": "The valence offsets were compared with published measurements on 103 pairs, whatever face was measured, and the conduction offsets on 40, many of them derived from measured gaps. They were 0.91 and 0.93 eV off (root mean square). Half of the valence offsets were within 0.38 eV, but 19 missed by over 1 eV, and the worst by 3.9 eV. Sorted afterwards, those with a face that is said to be made neutral by a partly filled plane, or with a warning of a field, did no better than predicting no change, and those with a gap of over 6 eV were about 1.2 eV off. The work and the dipole are unchecked. About a fifth of the library was added after this comparison: most of its magnets, ordered alloys and semimetals, every crystal of over 24 atoms, and those with Pr, Nd or a noble gas.", "properties": {"valence offset": {"bar": "missed, with a mean error in a change of 0.92 eV, against a bar of 0.35 and 1.76 for predicting no change", "least_change_taken_as_resolved": "0.95 eV"}, "conduction offset": {"bar": "missed, with a mean error in a change of 0.70 eV, against a bar of 0.35 and 1.42 for predicting no change", "least_change_taken_as_resolved": "0.95 eV"}}}, "warnings": ["Nothing tests how far the two crystals would react in time, or whether this interface could be grown. Other faces, endings or oxygen contents can give very different values."], "caution": "Some of these results are doubtful; see the notes after them.", "substrate": {"formula": "InN", "space_group": "P6_3mc", "lattice_lengths_A": [3.54, 3.54, 5.723], "face": "(10-10)", "cells_in_the_ending": 1, "outer_planes_before_relaxing": "InN, InN at 1.0 Å", "on_the_relaxed_bare_face": "each element's outermost atom lies at a depth of 0.0 Å for N and 0.3 Å for In", "hse06_gap_eV": 0.68, "r2scan_rvv10_gap_without_spin_orbit_coupling_eV": 0.04, "spin_orbit_coupling_included": true, "bare_ionisation_energy_eV": 5.9, "bare_electron_affinity_eV": 5.21}, "film": {"formula": "HfSe3", "space_group": "P2_1/m", "lattice_lengths_A": [5.377, 3.723, 9.495], "face": "(101)", "cells_in_the_ending": 1, "outer_planes_before_relaxing": "Se₂, HfSe at 1.4 Å, HfSe at 1.9 Å", "on_the_relaxed_bare_face": "each element's outermost atom lies at a depth of 0.0 Å for Se and 1.5 Å for Hf", "note": "The lattice lengths are the unstrained crystal's, and the bare levels the strained film's.", "hse06_gap_eV": 0.83, "r2scan_rvv10_gap_without_spin_orbit_coupling_eV": 0.45, "spin_orbit_coupling_included": true, "bare_ionisation_energy_eV": 5.37, "bare_electron_affinity_eV": 4.55}, "fit": "1 cell of HfSe₃(101) on 2 of InN(10-10), with [010] along [1-210], in 40.5 Å² and 104 atoms; the film is strained by −0.5% and −4.9% in the plane and +1.5% along its normal", "values": {"valence_offset_eV": 1.63, "conduction_offset_eV": 1.78, "work_of_separation_J_per_m2": 1.02, "shortest_distance_across_A": 2.08, "interface_dipole_eV": 1.11, "alignment": "a broken gap (type III), with the lower conduction edge in InN and the higher valence edge in HfSe₃"}, "standard_errors": {"valence_offset_eV": 0.2, "conduction_offset_eV": 0.2, "interface_dipole_eV": 0.2}, "definitions": {"valence_offset_eV": "The film's valence edge less the substrate's.", "conduction_offset_eV": "The film's conduction edge less the substrate's.", "work_of_separation_J_per_m2": "The energy to part the interface into two relaxed slabs, with the film still strained.", "shortest_distance_across_A": "The shortest distance between an atom of the substrate and one of the film.", "interface_dipole_eV": "How far joining raises the film's levels against the substrate's, from where a common vacuum level puts them.", "standard_errors": "Rough allowances for tied endings, a field in a slab, charge in r²SCAN's bands or a semimetal's gap on the k-mesh. They aren't statistical, and leave out the method's own error."}, "search": ["the learned potential PET-MAD, with D3's dispersion, relaxed 32 placings of 2 pairs of endings, and has a work of separation of 1.06 J/m² for this one", "InN ends, before relaxing and in one cell of its face, in InN, InN at 1.0 Å", "HfSe₃ ends, before relaxing and in one cell of its face, in Se₂, HfSe at 1.4 Å, HfSe at 1.9 Å"], "other_endings": ["in the same DFT with HfSe₃ ending in Se, HfSe at 1.9 Å (the cut goes through a plane of Se₂, and leaves it partly filled, with Se), which ranks 0.52 J/m² behind: valence offset +1.40 eV, conduction offset +1.54 eV, dipole +0.75 eV and work of separation 0.56 J/m², with a bare ionisation energy of 5.26 eV for HfSe₃ and Se–N nearest across (its joined cell's furthest atom, of Se, moved 0.66 Å; less sure, for charge in r²SCAN's own bands)"], "bonding": "shortest distance across 2.08 Å (Se–N, the film's atom first); contacts within 1.17 times their covalent radii and 0.7 Å of both atoms' shortest: Se–N 4.9 per nm² at 2.08–2.10 Å, Se–In 2.5 per nm² at 2.60 Å", "structure": {"cell_A": [[3.54, 0.0, 0.0], [0.0, 11.446, 0.0], [0.0, 0.0, 60.48]], "symbols": "In N In N In N In N In N In N In N In N In N In N In N In N In N In N In N In N In N In N In N In N In N In N In N In N In N In N In N In N In N In N In N In N Se Se Se Hf Hf Se Se Se Se Se Se Hf Hf Se Se Se Se Se Se Hf Hf Se Se Se Se Se Se Hf Hf Se Se Se Se Se Se Hf Hf Se Se Se", "substrate_atoms": 64, "positions_from_the_learned_potential_A": [[1.77, 11.27, 7.78], [1.77, 3.54, 7.5], [3.54, 2.88, 8.43], [3.54, 0.72, 8.51], [3.54, 11.44, 10.61], [3.54, 3.56, 10.54], [1.77, 2.89, 11.56], [1.77, 0.71, 11.57], [1.77, 0.01, 13.62], [1.77, 3.57, 13.62], [0.0, 2.87, 14.64], [0.0, 0.7, 14.64], [3.54, 0.01, 16.68], [3.54, 3.57, 16.68], [1.77, 2.87, 17.7], [1.77, 0.7, 17.7], [1.77, 0.01, 19.75], [1.77, 3.57, 19.75], [0.0, 2.87, 20.77], [0.0, 0.7, 20.77], [3.54, 0.01, 22.81], [3.54, 3.57, 22.81], [1.77, 2.87, 23.84], [1.77, 0.7, 23.84], [1.8, 0.01, 25.88], [1.76, 3.55, 25.91], [3.53, 2.82, 26.88], [0.03, 0.66, 26.98], [0.08, 0.01, 29.04], [3.49, 3.51, 28.94], [1.72, 2.94, 30.01], [1.87, 0.78, 30.1], [1.77, 5.55, 7.78], [1.77, 9.26, 7.5], [3.54, 8.6, 8.43], [3.54, 6.45, 8.51], [3.54, 5.71, 10.61], [3.54, 9.28, 10.54], [1.77, 8.61, 11.56], [1.77, 6.44, 11.57], [1.77, 5.73, 13.62], [1.77, 9.29, 13.62], [0.0, 8.6, 14.64], [0.0, 6.43, 14.64], [3.54, 5.73, 16.68], [3.54, 9.29, 16.68], [1.77, 8.6, 17.7], [1.77, 6.43, 17.7], [1.77, 5.73, 19.75], [1.77, 9.29, 19.75], [0.0, 8.6, 20.77], [0.0, 6.43, 20.77], [3.54, 5.73, 22.81], [3.54, 9.29, 22.81], [1.77, 8.6, 23.84], [1.77, 6.43, 23.84], [1.75, 5.72, 25.84], [1.78, 9.3, 25.89], [0.01, 8.62, 26.87], [3.52, 6.45, 26.83], [3.45, 5.66, 28.79], [0.02, 9.29, 28.95], [1.76, 8.49, 29.89], [1.68, 6.32, 29.81], [2.89, 9.78, 52.98], [1.12, 6.82, 52.81], [1.11, 3.34, 51.83], [2.88, 5.39, 51.5], [1.12, 9.13, 51.07], [2.89, 11.17, 51.07], [2.89, 7.53, 49.83], [1.12, 4.41, 49.72], [2.88, 1.44, 48.45], [1.12, 9.91, 48.25], [1.12, 6.22, 47.15], [2.89, 8.24, 47.1], [1.11, 0.77, 46.54], [2.89, 2.79, 46.51], [2.89, 10.56, 45.41], [1.11, 7.55, 45.18], [2.88, 4.52, 44.0], [1.12, 1.53, 43.78], [1.12, 9.3, 42.68], [2.89, 11.32, 42.64], [1.11, 3.84, 42.08], [2.89, 5.87, 42.04], [2.89, 2.19, 40.94], [1.11, 10.63, 40.72], [2.88, 7.6, 39.54], [1.12, 4.6, 39.31], [1.12, 0.92, 38.22], [2.89, 2.94, 38.17], [1.11, 6.92, 37.61], [2.89, 8.94, 37.58], [2.89, 5.24, 36.5], [1.12, 2.28, 36.26], [2.83, 10.91, 34.92], [1.14, 7.56, 34.85], [1.12, 3.87, 33.82], [2.94, 5.82, 33.7], [1.02, 10.02, 33.3], [2.42, 0.38, 32.01], [2.93, 8.23, 32.21], [1.42, 5.27, 31.52]], "relaxed_positions_A": [[1.77, 11.27, 7.78], [1.77, 3.54, 7.5], [3.54, 2.88, 8.43], [3.54, 0.72, 8.51], [3.54, 11.44, 10.61], [3.54, 3.56, 10.54], [1.77, 2.89, 11.56], [1.77, 0.71, 11.57], [1.77, 0.01, 13.62], [1.77, 3.57, 13.62], [0.0, 2.87, 14.64], [0.0, 0.7, 14.64], [3.54, 0.01, 16.68], [3.54, 3.57, 16.68], [1.77, 2.87, 17.7], [1.77, 0.7, 17.7], [1.77, 0.01, 19.75], [1.77, 3.57, 19.75], [0.0, 2.87, 20.77], [0.0, 0.7, 20.77], [3.54, 0.01, 22.81], [3.54, 3.57, 22.81], [1.77, 2.87, 23.84], [1.77, 0.7, 23.84], [1.8, 0.01, 25.9], [1.75, 3.55, 25.9], [3.52, 2.82, 26.89], [0.03, 0.67, 26.97], [0.08, 0.02, 29.06], [3.49, 3.5, 28.95], [1.72, 2.94, 30.02], [1.87, 0.77, 30.1], [1.77, 5.55, 7.78], [1.77, 9.26, 7.5], [3.54, 8.6, 8.43], [3.54, 6.45, 8.51], [3.54, 5.71, 10.61], [3.54, 9.28, 10.54], [1.77, 8.61, 11.56], [1.77, 6.44, 11.57], [1.77, 5.73, 13.62], [1.77, 9.29, 13.62], [0.0, 8.6, 14.64], [0.0, 6.43, 14.64], [3.54, 5.73, 16.68], [3.54, 9.29, 16.68], [1.77, 8.6, 17.7], [1.77, 6.43, 17.7], [1.77, 5.73, 19.75], [1.77, 9.29, 19.75], [0.0, 8.6, 20.77], [0.0, 6.43, 20.77], [3.54, 5.73, 22.81], [3.54, 9.29, 22.81], [1.77, 8.6, 23.84], [1.77, 6.43, 23.84], [1.74, 5.72, 25.85], [1.79, 9.3, 25.88], [0.02, 8.61, 26.88], [3.51, 6.44, 26.83], [3.45, 5.67, 28.82], [0.02, 9.31, 28.94], [1.77, 8.49, 29.88], [1.68, 6.35, 29.78], [2.88, 9.81, 53.02], [1.11, 6.84, 52.84], [1.1, 3.37, 51.87], [2.87, 5.42, 51.53], [1.11, 9.16, 51.1], [2.88, 11.2, 51.1], [2.88, 7.55, 49.87], [1.11, 4.43, 49.75], [2.88, 1.47, 48.48], [1.11, 9.93, 48.28], [1.12, 6.25, 47.18], [2.88, 8.27, 47.13], [1.11, 0.79, 46.58], [2.88, 2.82, 46.54], [2.88, 10.58, 45.44], [1.1, 7.58, 45.22], [2.88, 4.55, 44.04], [1.11, 1.55, 43.81], [1.12, 9.32, 42.72], [2.88, 11.34, 42.67], [1.11, 3.87, 42.11], [2.88, 5.89, 42.08], [2.88, 2.21, 40.98], [1.1, 10.65, 40.75], [2.88, 7.62, 39.57], [1.11, 4.62, 39.34], [1.12, 0.95, 38.25], [2.88, 2.97, 38.2], [1.11, 6.94, 37.65], [2.88, 8.96, 37.61], [2.88, 5.27, 36.52], [1.1, 2.3, 36.28], [2.82, 10.94, 34.93], [1.12, 7.6, 34.87], [1.11, 3.89, 33.85], [2.94, 5.85, 33.76], [1.01, 9.99, 33.35], [2.41, 0.4, 32.08], [2.93, 8.25, 32.2], [1.42, 5.26, 31.56]], "largest_force_eV_per_A": 0.057}, "notes_on_the_results": {"warnings": ["r²SCAN all but closes InN's gap, so its edges are less sure.", "The slab of HfSe₃ carries a field, by which its levels are put 0.16 eV higher at the interface than in its middle. The values are less sure for that.", "In the slab of HfSe₃, the elements' potentials have shifted from the bulk's by amounts that differ by 0.29 eV, and their mean places its edges.", "In r²SCAN's narrower gaps the two crystals' bands overlap, so charge that passes between them may make the offsets too small."]}, "run_times": ["structure search with the learned potential PET-MAD and D3 (104 atoms): 166 s on 16 vCPUs (AMD EPYC).", "r²SCAN+rVV10 potentials and edges of a bulk crystal in our DFT code, 2 runs (4 to 8 atoms): 4 to 6 s each on 16 vCPUs (AMD EPYC).", "HSE06 band edges of a bulk crystal in our DFT code, 2 runs (4 to 8 atoms): 6 to 15 s each on 16 vCPUs (AMD EPYC).", "r²SCAN+rVV10 relaxation of a slab in our DFT code, 5 runs (40 to 104 atoms): 74 to 416 s each on 16 vCPUs (Intel Xeon).", "r²SCAN+rVV10 single point of a slab in our DFT code, 5 runs (40 to 104 atoms): 20 to 119 s each on 16 vCPUs (AMD EPYC, Intel Xeon)."]}